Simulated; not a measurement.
{"formula": "Ti4VSe8", "space_group": "C2/m", "property": "orbital make-up of the electronic states", "method": {"name": "r²SCAN, with Löwdin's projections of the states", "program": "our DFT code", "known_error": "In our tests on 61 crystals, our DFT code and VASP agreed within 0.05 eV on a centre and 1 point on a share nine times in ten, but another choice of orbitals often changes a share by 10 to 60% of itself, and typically moves a centre by 0.1 eV, or by 0.3 for an early metal's d and 0.7 for a metal's p."}, "notes": ["Our DFT code projects the states on free atoms' orbitals, made orthogonal by Löwdin's method, and our own script averages over energy, so counts and shares are approximate.", "A shell's centre is the mean energy of the middle 80% of its filled states, over all its element's atoms, and its marks are the means around their 10% and 90% points. Its count includes its share of the bonds, so a formally empty shell has one too.", "Energies are from the Fermi level, and states are counted down to −17 eV. A shell may have gaps between its marks, so its centre is a mean and needn't be a level. Weight in a distant band can pull a mark far out, and the centre too.", "Densities of states are of both spins, and are converged to about 5%, except beside narrow peaks and in dips. Those at the Fermi level are averaged over about 0.1 eV, so beside a steep edge they take in its tail.", "The rest of the states lies in shells that aren't named, such as most elements' outer s, or in no orbital, as between the atoms. Most metals' empty p shells aren't projected on, so their neighbours' counts and shares take in part of that weight.", "These states are calculated without spin–orbit coupling, which would split Se 4p.", "The remaining notes are on the crystal's structure and ground state.", "Without a U, r²SCAN can turn an insulating sulfide or selenide with moments into a metal, as r²SCAN did GaV₄S₈ in our tests, though most such metals had no gap in HSE06 either.", "r²SCAN can give a metal moments that are too large, or that the real one lacks, and can choose the wrong order."], "values": {"filled_shells": {"Ti 3d": {"electrons_per_atom": 2.7, "centre_eV": -2.93, "lower_mark_eV": null, "upper_mark_eV": -0.3}, "V 3d": {"electrons_per_atom": 3.8, "centre_eV": -1.8, "lower_mark_eV": -4.7, "upper_mark_eV": -0.6}, "Se 4p": {"electrons_per_atom": 4.6, "centre_eV": -3.57, "lower_mark_eV": -5.4, "upper_mark_eV": -1.8}}, "states_at_the_fermi_level_per_eV_per_atom": 0.44, "mean_states_per_eV_per_atom_in_ranges_from_the_fermi_level": {"−1.5 to 0 eV": 0.34, "−0.3 to 0 eV": 0.43, "0 to 0.3 eV": 0.53, "0 to 1.5 eV": 1.0}, "shares_at_the_fermi_level_percent": {"Ti 3d": 77, "Se 4p": 12, "V 3d": 7, "the rest": 3}, "states_at_the_fermi_level_per_eV_per_atom_of_its_element": {"Ti 3d": 1.1, "V 3d": 0.4, "Se 4p": 0.089}}, "structure": {"cell": {"a": 12.243, "b": 7.189, "c": 8.658, "beta": 134.29}, "sites": [["Ti", "4g", 0, 0.2642, 0], ["Ti", "4i", 0.2575, 0, 0.51], ["V", "2c", 0, 0, 0.5], ["Se", "4i", 0.0344, 0, 0.8309], ["Se", "4i", 0.4561, 0, 0.1675], ["Se", "8j", 0.2086, 0.2494, 0.6696]], "relaxed_in": "r²SCAN", "starting_structure": "a guess, made by putting other elements into another crystal's structure, and relaxing or resizing it with learned potentials"}, "ground_state": {"method": "r²SCAN", "program": "our DFT code", "energy_above_hull_meV_per_atom": 0, "magnetic_order": "antiferromagnetic"}, "notes_on_the_results": {"notes": ["Part of Ti 3d lies far down, among the s bands, which pull its lower mark down to −7.1 eV, so that isn't given as a value.", "Within 1.5 eV of the Fermi level the density of states, per eV and atom and averaged over about 0.1 eV, is highest (1.67) at +1.15 eV. Within 1.5 eV of the Fermi level it is lowest (0.14) at −1.05 eV."]}, "run_times": {"this_property": ["Our DFT code, r²SCAN single point with density of states (26 atoms, 108 k-points, 726-point k-mesh for the density of states, spin-polarised): 4.0 min on 16 vCPUs (AMD EPYC)."]}}